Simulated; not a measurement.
{"material": "I222 Ag₂BaSnS₄(010) on Amm2 La₄O₄Se₃(100)", "family": "junctions of semiconductors and insulators", "design": {"substrate": "La4O4Se3", "film": "Ag2BaSnS4", "fit": 1}, "method": "One abrupt interface between two stoichiometric slabs in vacuum, at 0 K, with the film strained to the substrate. Indices are on the axes of each space group's standard setting. Each crystal was relaxed beforehand in r²SCAN+rVV10 in VASP. The learned potential PET-MAD ranked its faces and endings, and with D3 chose the arrangement, and but for magnetic metals and some other magnets set the film's thinning and inner displacements and each slab's far face, which DFT holds as they are. r²SCAN+rVV10 in our DFT code (PAW, 480 eV, dipole correction) relaxed up to 6 Å on each side of the interface, and the same atoms of each slab alone, for up to three pairs of endings. The values are those of the pair with the highest work of separation less the cost of its two cuts, which is the potential's less what the bare slabs gain in DFT. Band edges are those of the unstrained bulk crystals in HSE06, plus any spin–orbit shift from r²SCAN in VASP, lined up by the atoms' potentials in each slab's middle, and followed to the interface along any field there.", "check_against_measurements": {"summary": "The valence offsets were compared with published measurements on 103 pairs, whatever face was measured, and the conduction offsets on 40, many of them derived from measured gaps. They were 0.91 and 0.93 eV off (root mean square). Half of the valence offsets were within 0.38 eV, but 19 missed by over 1 eV, and the worst by 3.9 eV. Sorted afterwards, those with a face that is said to be made neutral by a partly filled plane, or with a warning of a field, did no better than predicting no change, and those with a gap of over 6 eV were about 1.2 eV off. The work and the dipole are unchecked. About a fifth of the library was added after this comparison: most of its magnets, ordered alloys and semimetals, every crystal of over 24 atoms, and those with Pr, Nd or a noble gas.", "properties": {"valence offset": {"bar": "missed, with a mean error in a change of 0.92 eV, against a bar of 0.35 and 1.76 for predicting no change", "least_change_taken_as_resolved": "0.95 eV"}, "conduction offset": {"bar": "missed, with a mean error in a change of 0.70 eV, against a bar of 0.35 and 1.42 for predicting no change", "least_change_taken_as_resolved": "0.95 eV"}}}, "known_limit": "Our DFT code often warns that a k-mesh, which is shifted off Γ, lacks the crystal's symmetry. For 107 bulk crystals with that warning, the HSE06 gaps were within 0.1 eV of VASP's. Its effect on the slabs is untested.", "warnings": ["Nothing tests how far the two crystals would react in time, or whether this interface could be grown. Other faces, endings or oxygen contents can give very different values."], "caution": "Some of these results are doubtful; see the notes after them.", "substrate": {"formula": "La4O4Se3", "space_group": "Amm2", "lattice_lengths_A": [8.534, 4.092, 13.157], "face": "(100)", "cells_in_the_ending": 2, "outer_planes_before_relaxing": "LaOSe, La₂O₂ at 2.0 Å", "on_the_relaxed_bare_face": "each element's outermost atom lies at a depth of 0.0 Å for Se, 0.2 Å for O and 0.3 Å for La", "hse06_gap_eV": 2.23, "r2scan_rvv10_gap_without_spin_orbit_coupling_eV": 1.81, "spin_orbit_coupling_included": true, "bare_ionisation_energy_eV": 4.93, "bare_electron_affinity_eV": 2.7}, "film": {"formula": "Ag2BaSnS4", "space_group": "I222", "lattice_lengths_A": [6.845, 7.15, 8.089], "face": "(010)", "cells_in_the_ending": 1, "outer_planes_before_relaxing": "S₂, Ag₂BaSn at 1.4 Å, S₂ at 2.8 Å", "on_the_relaxed_bare_face": "each element's outermost atom lies at a depth of 0.0 Å for S, 1.3 Å for Sn, 1.4 Å for Ag and 1.6 Å for Ba", "note": "The lattice lengths are the unstrained crystal's, and the bare levels the strained film's.", "hse06_gap_eV": 1.32, "r2scan_rvv10_gap_without_spin_orbit_coupling_eV": 0.72, "spin_orbit_coupling_included": true, "bare_ionisation_energy_eV": 5.51, "bare_electron_affinity_eV": 4.19}, "fit": "2 cells of Ag₂BaSnS₄(010) on 4 of La₄O₄Se₃(100), with [001] along [010], in 107.7 Å² and 244 atoms; the film is strained by +1.2% and −3.9% in the plane and +2.5% along its normal", "values": {"valence_offset_eV": 0.64, "conduction_offset_eV": -0.27, "work_of_separation_J_per_m2": 0.38, "shortest_distance_across_A": 2.61, "interface_dipole_eV": 1.22, "alignment": "straddling (type I), with the lower conduction edge in Ag₂BaSnS₄ and the higher valence edge in Ag₂BaSnS₄"}, "standard_errors": {}, "definitions": {"valence_offset_eV": "The film's valence edge less the substrate's.", "conduction_offset_eV": "The film's conduction edge less the substrate's.", "work_of_separation_J_per_m2": "The energy to part the interface into two relaxed slabs, with the film still strained.", "shortest_distance_across_A": "The shortest distance between an atom of the substrate and one of the film.", "interface_dipole_eV": "How far joining raises the film's levels against the substrate's, from where a common vacuum level puts them."}, "search": ["the learned potential PET-MAD, with D3's dispersion, relaxed 32 placings, and has a work of separation of 0.39 J/m² for this one", "La₄O₄Se₃(100) is made neutral by a partly filled outer plane, and ends, before relaxing and in 2 cells of its face, in LaOSe, La₂O₂ at 2.0 Å", "Ag₂BaSnS₄ ends, before relaxing and in one cell of its face, in S₂, Ag₂BaSn at 1.4 Å, S₂ at 2.8 Å", "Ag₂BaSnS₄ is chiral, and the search may have laid it in either hand"], "other_endings": [], "bonding": "shortest distance across 2.61 Å (Ag–Se, the film's atom first); contacts within 1.17 times their covalent radii and 0.7 Å of both atoms' shortest: Ag–Se 2.8 per nm² at 2.61–2.92 Å, S–La 2.8 per nm² at 2.82–3.22 Å, Ag–La 0.9 per nm² at 3.52 Å", "structure": {"cell_A": [[8.184, 0.0, 0.0], [0.0, 13.157, 0.0], [0.0, 0.0, 67.2]], "symbols": "La Se O La La O O Se Se La O La O Se Se O O La La La O Se La O Se La La O O Se Se La O La O Se Se O O La La La O Se La O Se La La O O Se Se La O La O Se Se O O La La O La Se La Se O La La O O Se Se La O La O Se Se O O La La La O Se La O Se La La O O Se Se La O La O Se Se O O La La La O Se La O Se La La O O Se Se La O La O Se Se O O La La O La Se S S Ag Ag Ba Sn S S S S Ag Ag Ba Sn S S S S Ag Ag Ba Sn S S S S Ag Ag Ba Sn S S S S Ag Ag Ba Sn S S S S Ag Ag Ba Sn S S S S Ag Ag Ba Sn S S S S Ag Ag Ba Sn S S S S Ag Ag Ba Sn S S S S Ag Ag Ba Sn S S S S Ag Ag Ba Sn S S S S Ag Ag Ba Sn S S S S Ag Ag Ba Sn S S S S Ag Ag Ba Sn S S", "substrate_atoms": 132, "positions_from_the_learned_potential_A": [[2.04, 6.56, 7.84], [0.0, 4.23, 7.55], [8.18, 7.72, 7.79], [2.04, 2.47, 9.45], [8.18, 9.02, 9.71], [4.09, 1.4, 9.65], [2.05, 7.85, 9.77], [4.09, 4.76, 10.36], [2.05, 11.38, 10.46], [8.18, 0.33, 11.68], [2.05, 1.6, 11.74], [2.05, 6.71, 11.86], [4.09, 8.06, 11.83], [4.09, 4.71, 12.99], [2.05, 11.29, 12.99], [4.09, 1.18, 13.93], [2.05, 7.76, 13.93], [2.05, 2.44, 13.99], [0.0, 9.02, 13.99], [2.05, 6.58, 16.01], [2.05, 1.14, 16.01], [-0.0, 4.08, 16.01], [-0.0, 13.16, 16.01], [-0.0, 7.72, 16.01], [2.05, 10.66, 16.01], [2.05, 2.44, 18.03], [0.0, 9.02, 18.03], [4.09, 1.18, 18.09], [2.05, 7.76, 18.09], [4.09, 4.71, 19.04], [2.05, 11.29, 19.04], [-0.0, 0.24, 20.28], [2.05, 1.53, 20.28], [2.05, 6.82, 20.28], [4.09, 8.11, 20.28], [4.09, 4.71, 21.52], [2.05, 11.29, 21.52], [4.09, 1.18, 22.47], [2.05, 7.76, 22.47], [2.05, 2.44, 22.53], [0.0, 9.02, 22.53], [2.05, 6.58, 24.55], [2.05, 1.14, 24.55], [-0.0, 4.08, 24.55], [-0.0, 13.16, 24.55], [-0.0, 7.72, 24.55], [2.05, 10.66, 24.55], [2.05, 2.44, 26.57], [0.0, 9.02, 26.57], [4.09, 1.18, 26.63], [2.05, 7.76, 26.63], [4.08, 4.56, 28.03], [2.04, 11.18, 27.75], [0.0, 0.13, 28.71], [2.02, 1.44, 28.67], [2.04, 6.93, 28.91], [4.09, 8.17, 28.84], [4.1, 4.95, 30.45], [2.03, 11.29, 30.31], [4.07, 1.38, 30.63], [2.05, 7.94, 30.98], [2.06, 2.49, 30.8], [8.18, 8.93, 31.29], [2.09, 1.15, 32.65], [0.01, 0.09, 32.7], [2.04, 10.8, 33.32], [6.13, 6.56, 7.84], [4.1, 4.23, 7.55], [4.09, 7.72, 7.79], [6.14, 2.47, 9.45], [4.09, 9.02, 9.71], [0.0, 1.4, 9.65], [6.14, 7.85, 9.77], [8.18, 4.76, 10.36], [6.14, 11.38, 10.46], [4.09, 0.33, 11.68], [6.14, 1.6, 11.74], [6.14, 6.71, 11.86], [8.18, 8.06, 11.83], [8.18, 4.71, 12.99], [6.14, 11.29, 12.99], [8.18, 1.18, 13.93], [6.14, 7.76, 13.93], [6.14, 2.44, 13.99], [4.09, 9.02, 13.99], [6.14, 6.58, 16.01], [6.14, 1.14, 16.01], [4.09, 4.08, 16.01], [4.09, 13.16, 16.01], [4.09, 7.72, 16.01], [6.14, 10.66, 16.01], [6.14, 2.44, 18.03], [4.09, 9.02, 18.03], [8.18, 1.18, 18.09], [6.14, 7.76, 18.09], [8.18, 4.71, 19.04], [6.14, 11.29, 19.04], [4.09, 0.24, 20.28], [6.14, 1.53, 20.28], [6.14, 6.82, 20.28], [8.18, 8.11, 20.28], [8.18, 4.71, 21.52], [6.14, 11.29, 21.52], [8.18, 1.18, 22.47], [6.14, 7.76, 22.47], [6.14, 2.44, 22.53], [4.09, 9.02, 22.53], [6.14, 6.58, 24.55], [6.14, 1.14, 24.55], [4.09, 4.08, 24.55], [4.09, 13.16, 24.55], [4.09, 7.72, 24.55], [6.14, 10.66, 24.55], [6.14, 2.44, 26.57], [4.09, 9.02, 26.57], [8.18, 1.18, 26.63], [6.14, 7.76, 26.63], [8.18, 4.67, 27.53], [6.13, 11.26, 27.53], [4.08, 0.14, 28.67], [6.16, 1.44, 28.68], [6.15, 6.92, 28.9], [0.0, 8.16, 28.82], [0.01, 4.82, 30.04], [6.12, 11.27, 30.06], [0.03, 1.33, 30.73], [6.15, 7.92, 30.94], [6.13, 2.48, 30.78], [4.11, 8.93, 31.19], [6.1, 1.03, 32.47], [4.1, 13.05, 32.48], [6.18, 10.76, 32.9], [4.72, 8.85, 59.65], [7.9, 6.38, 59.64], [7.79, 4.45, 58.22], [4.83, 4.2, 58.22], [2.22, 7.61, 58.05], [6.31, 7.62, 58.36], [4.96, 6.21, 56.9], [7.67, 9.02, 56.9], [0.82, 5.67, 55.9], [3.62, 9.56, 55.89], [3.76, 7.59, 54.5], [0.69, 7.64, 54.51], [6.31, 4.32, 54.55], [2.22, 4.33, 54.49], [0.82, 9.58, 53.07], [3.63, 5.65, 53.07], [4.92, 8.95, 52.25], [7.71, 6.28, 52.25], [7.84, 4.32, 50.82], [4.78, 4.33, 50.82], [2.22, 7.61, 50.83], [6.32, 7.61, 50.83], [4.91, 6.29, 49.41], [7.72, 8.94, 49.4], [0.83, 5.66, 48.59], [3.62, 9.57, 48.59], [3.75, 7.61, 47.16], [0.69, 7.62, 47.16], [6.31, 4.32, 47.17], [2.22, 4.32, 47.16], [0.82, 9.58, 45.74], [3.63, 5.65, 45.74], [4.92, 8.95, 44.92], [7.71, 6.28, 44.92], [7.84, 4.32, 43.49], [4.78, 4.33, 43.49], [2.22, 7.61, 43.5], [6.32, 7.61, 43.5], [4.91, 6.29, 42.07], [7.72, 8.94, 42.07], [0.83, 5.66, 41.26], [3.62, 9.57, 41.26], [3.74, 7.64, 39.81], [0.7, 7.61, 39.81], [6.33, 4.4, 39.89], [2.24, 4.34, 39.85], [0.82, 9.57, 38.39], [3.64, 5.67, 38.42], [5.04, 9.05, 37.15], [7.62, 6.24, 37.5], [7.81, 4.24, 36.21], [4.85, 4.37, 36.16], [2.29, 7.66, 36.24], [6.3, 7.43, 35.83], [4.64, 6.18, 34.58], [8.06, 8.22, 34.43], [4.72, 2.28, 59.65], [7.9, 12.96, 59.64], [7.79, 11.03, 58.22], [4.83, 10.78, 58.22], [2.22, 1.03, 58.05], [6.31, 1.04, 58.36], [4.96, 12.79, 56.9], [7.67, 2.44, 56.9], [0.82, 12.25, 55.9], [3.62, 2.98, 55.89], [3.76, 1.01, 54.5], [0.69, 1.06, 54.51], [6.31, 10.9, 54.55], [2.22, 10.91, 54.49], [0.82, 3.0, 53.07], [3.63, 12.22, 53.07], [4.92, 2.37, 52.25], [7.71, 12.85, 52.25], [7.84, 10.9, 50.82], [4.78, 10.91, 50.82], [2.22, 1.03, 50.83], [6.32, 1.03, 50.83], [4.91, 12.87, 49.41], [7.72, 2.36, 49.4], [0.83, 12.24, 48.59], [3.62, 2.99, 48.59], [3.75, 1.03, 47.16], [0.69, 1.04, 47.16], [6.31, 10.9, 47.17], [2.22, 10.9, 47.16], [0.82, 3.0, 45.74], [3.63, 12.22, 45.74], [4.92, 2.37, 44.92], [7.71, 12.85, 44.92], [7.84, 10.9, 43.49], [4.78, 10.91, 43.49], [2.22, 1.03, 43.5], [6.32, 1.03, 43.5], [4.91, 12.87, 42.07], [7.72, 2.36, 42.07], [0.83, 12.24, 41.26], [3.62, 2.99, 41.26], [3.78, 1.0, 39.87], [0.71, 1.05, 39.9], [6.33, 10.85, 39.66], [2.22, 10.9, 39.82], [0.76, 3.0, 38.5], [3.66, 12.2, 38.44], [5.11, 2.48, 37.64], [7.81, 12.44, 37.09], [8.06, 10.75, 35.16], [5.0, 10.56, 35.24], [2.16, 1.1, 36.48], [6.4, 1.02, 36.21], [4.56, 13.05, 35.25], [7.89, 2.31, 34.78]], "relaxed_positions_A": [[2.04, 6.56, 7.84], [0.0, 4.23, 7.55], [8.18, 7.72, 7.79], [2.04, 2.47, 9.45], [8.18, 9.02, 9.71], [4.09, 1.4, 9.65], [2.05, 7.85, 9.77], [4.09, 4.76, 10.36], [2.05, 11.38, 10.46], [8.18, 0.33, 11.68], [2.05, 1.6, 11.74], [2.05, 6.71, 11.86], [4.09, 8.06, 11.83], [4.09, 4.71, 12.99], [2.05, 11.29, 12.99], [4.09, 1.18, 13.93], [2.05, 7.76, 13.93], [2.05, 2.44, 13.99], [0.0, 9.02, 13.99], [2.05, 6.58, 16.01], [2.05, 1.14, 16.01], [0.0, 4.08, 16.01], [0.0, 13.16, 16.01], [0.0, 7.72, 16.01], [2.05, 10.66, 16.01], [2.05, 2.44, 18.03], [0.0, 9.02, 18.03], [4.09, 1.18, 18.09], [2.05, 7.76, 18.09], [4.09, 4.71, 19.04], [2.05, 11.29, 19.04], [0.0, 0.24, 20.28], [2.05, 1.53, 20.28], [2.05, 6.82, 20.28], [4.09, 8.11, 20.28], [4.09, 4.71, 21.52], [2.05, 11.29, 21.52], [4.09, 1.18, 22.47], [2.05, 7.76, 22.47], [2.05, 2.44, 22.53], [0.0, 9.02, 22.53], [2.05, 6.58, 24.55], [2.05, 1.14, 24.55], [0.0, 4.08, 24.55], [0.0, 13.16, 24.55], [0.0, 7.72, 24.55], [2.05, 10.66, 24.55], [2.05, 2.44, 26.57], [0.0, 9.02, 26.57], [4.09, 1.18, 26.63], [2.05, 7.76, 26.63], [4.09, 4.58, 27.95], [2.04, 11.2, 27.76], [-0.0, 0.17, 28.73], [2.03, 1.47, 28.7], [2.04, 6.94, 28.92], [4.09, 8.18, 28.84], [4.1, 4.94, 30.37], [2.03, 11.31, 30.31], [4.08, 1.39, 30.68], [2.06, 7.96, 30.99], [2.06, 2.5, 30.84], [8.18, 8.93, 31.29], [2.09, 1.15, 32.72], [0.01, 0.08, 32.73], [2.08, 10.77, 33.39], [6.13, 6.56, 7.84], [4.1, 4.23, 7.55], [4.09, 7.72, 7.79], [6.14, 2.47, 9.45], [4.09, 9.02, 9.71], [0.0, 1.4, 9.65], [6.14, 7.85, 9.77], [8.18, 4.76, 10.36], [6.14, 11.38, 10.46], [4.09, 0.33, 11.68], [6.14, 1.6, 11.74], [6.14, 6.71, 11.86], [8.18, 8.06, 11.83], [8.18, 4.71, 12.99], [6.14, 11.29, 12.99], [8.18, 1.18, 13.93], [6.14, 7.76, 13.93], [6.14, 2.44, 13.99], [4.09, 9.02, 13.99], [6.14, 6.58, 16.01], [6.14, 1.14, 16.01], [4.09, 4.08, 16.01], [4.09, 13.16, 16.01], [4.09, 7.72, 16.01], [6.14, 10.66, 16.01], [6.14, 2.44, 18.03], [4.09, 9.02, 18.03], [8.18, 1.18, 18.09], [6.14, 7.76, 18.09], [8.18, 4.71, 19.04], [6.14, 11.29, 19.04], [4.09, 0.24, 20.28], [6.14, 1.53, 20.28], [6.14, 6.82, 20.28], [8.18, 8.11, 20.28], [8.18, 4.71, 21.52], [6.14, 11.29, 21.52], [8.18, 1.18, 22.47], [6.14, 7.76, 22.47], [6.14, 2.44, 22.53], [4.09, 9.02, 22.53], [6.14, 6.58, 24.55], [6.14, 1.14, 24.55], [4.09, 4.08, 24.55], [4.09, 13.16, 24.55], [4.09, 7.72, 24.55], [6.14, 10.66, 24.55], [6.14, 2.44, 26.57], [4.09, 9.02, 26.57], [8.18, 1.18, 26.63], [6.14, 7.76, 26.63], [8.19, 4.64, 27.75], [6.13, 11.28, 27.53], [4.09, 0.17, 28.7], [6.16, 1.48, 28.7], [6.15, 6.92, 28.91], [0.0, 8.16, 28.84], [0.01, 4.88, 30.2], [6.12, 11.28, 30.07], [0.03, 1.34, 30.77], [6.14, 7.94, 30.95], [6.13, 2.49, 30.82], [4.11, 8.95, 31.18], [6.1, 1.03, 32.53], [4.1, 13.05, 32.52], [6.19, 10.76, 32.92], [4.71, 8.85, 59.66], [7.89, 6.37, 59.66], [7.78, 4.45, 58.23], [4.82, 4.19, 58.23], [2.21, 7.6, 58.06], [6.3, 7.61, 58.37], [4.95, 6.2, 56.91], [7.66, 9.01, 56.91], [0.81, 5.66, 55.91], [3.62, 9.55, 55.91], [3.75, 7.58, 54.52], [0.68, 7.63, 54.52], [6.3, 4.31, 54.56], [2.21, 4.32, 54.5], [0.81, 9.57, 53.08], [3.62, 5.64, 53.08], [4.92, 8.94, 52.27], [7.7, 6.27, 52.27], [7.84, 4.31, 50.83], [4.77, 4.32, 50.84], [2.21, 7.6, 50.85], [6.31, 7.6, 50.84], [4.9, 6.28, 49.42], [7.71, 8.93, 49.42], [0.82, 5.65, 48.6], [3.61, 9.56, 48.6], [3.74, 7.6, 47.17], [0.68, 7.61, 47.17], [6.31, 4.31, 47.18], [2.22, 4.32, 47.18], [0.81, 9.57, 45.75], [3.62, 5.64, 45.75], [4.92, 8.94, 44.93], [7.7, 6.27, 44.93], [7.84, 4.31, 43.5], [4.77, 4.32, 43.5], [2.21, 7.6, 43.51], [6.31, 7.6, 43.51], [4.9, 6.28, 42.09], [7.71, 8.93, 42.08], [0.82, 5.65, 41.27], [3.61, 9.56, 41.27], [3.72, 7.62, 39.84], [0.68, 7.6, 39.82], [6.32, 4.4, 39.9], [2.24, 4.33, 39.86], [0.82, 9.55, 38.41], [3.62, 5.67, 38.43], [5.04, 9.04, 37.15], [7.62, 6.24, 37.51], [7.81, 4.23, 36.23], [4.86, 4.36, 36.17], [2.28, 7.67, 36.25], [6.29, 7.42, 35.83], [4.63, 6.17, 34.59], [8.06, 8.2, 34.43], [4.71, 2.27, 59.66], [7.89, 12.95, 59.66], [7.78, 11.02, 58.23], [4.82, 10.77, 58.23], [2.21, 1.02, 58.06], [6.3, 1.03, 58.37], [4.95, 12.78, 56.91], [7.66, 2.43, 56.91], [0.81, 12.24, 55.91], [3.62, 2.97, 55.91], [3.75, 1.0, 54.52], [0.68, 1.05, 54.52], [6.3, 10.89, 54.56], [2.21, 10.9, 54.5], [0.81, 2.99, 53.08], [3.62, 12.22, 53.08], [4.92, 2.36, 52.27], [7.7, 12.85, 52.27], [7.84, 10.89, 50.83], [4.77, 10.9, 50.84], [2.21, 1.02, 50.85], [6.31, 1.03, 50.84], [4.9, 12.86, 49.42], [7.71, 2.35, 49.42], [0.82, 12.23, 48.6], [3.61, 2.98, 48.6], [3.74, 1.02, 47.17], [0.68, 1.03, 47.17], [6.31, 10.89, 47.18], [2.22, 10.89, 47.18], [0.81, 2.99, 45.75], [3.62, 12.22, 45.75], [4.92, 2.36, 44.93], [7.7, 12.85, 44.93], [7.84, 10.89, 43.5], [4.77, 10.9, 43.5], [2.21, 1.02, 43.51], [6.31, 1.03, 43.51], [4.9, 12.86, 42.09], [7.71, 2.35, 42.08], [0.82, 12.23, 41.27], [3.61, 2.98, 41.27], [3.78, 0.99, 39.87], [0.73, 1.06, 39.93], [6.32, 10.84, 39.69], [2.22, 10.89, 39.84], [0.76, 2.99, 38.52], [3.65, 12.18, 38.44], [5.11, 2.48, 37.67], [7.8, 12.41, 37.1], [8.05, 10.72, 35.17], [4.99, 10.54, 35.23], [2.14, 1.09, 36.48], [6.39, 1.01, 36.25], [4.55, 13.03, 35.3], [7.88, 2.3, 34.82]], "largest_force_eV_per_A": 0.066}, "notes_on_the_results": {"warnings": ["La₄O₄Se₃'s bare levels, and so the dipole, are those of its partly filled plane, and may be far from a real surface's. So may the line-up, where the crystals hardly bond."]}, "run_times": ["structure search with the learned potential PET-MAD and D3 (244 atoms): 600 s on 16 vCPUs (AMD EPYC).", "r²SCAN+rVV10 potentials and edges of a bulk crystal in our DFT code, 2 runs (8 to 11 atoms): 7 to 9 s each on 16 vCPUs (AMD EPYC).", "HSE06 band edges of a bulk crystal in our DFT code, 2 runs (8 to 11 atoms): 9 to 18 s each on 16 vCPUs (AMD EPYC).", "r²SCAN+rVV10 relaxation of a slab in our DFT code, 3 runs (112 to 244 atoms): 174 to 2,201 s each on 16 vCPUs (Intel Xeon).", "r²SCAN+rVV10 single point of a slab in our DFT code (244 atoms): 406 s on 60 vCPUs (Intel Xeon).", "r²SCAN+rVV10 single point of a slab in our DFT code, 2 runs (112 to 132 atoms): 154 to 215 s each on 16 vCPUs (Intel Xeon)."]}